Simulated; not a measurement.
{"material": "R-3m PdCoO₂(0001) on Pnna SnWO₄(010)", "family": "metals on semiconductors and insulators", "design": {"substrate": "SnWO4", "film": "PdCoO2", "fit": 1}, "method": "One abrupt interface between two stoichiometric slabs in vacuum, at 0 K, with the film strained to the substrate. Indices are on the axes of each space group's standard setting. Each crystal was relaxed beforehand in r²SCAN+rVV10 in VASP. The learned potential PET-MAD ranked its faces and endings, and with D3 chose the arrangement, and but for magnetic metals and some other magnets set the film's thinning and inner displacements and each slab's far face, which DFT holds as they are. r²SCAN+rVV10 in our DFT code (PAW, 480 eV, dipole correction) relaxed up to 6 Å on each side of the interface, and the same atoms of each slab alone, for up to three pairs of endings. The values are those of the pair with the highest work of separation less the cost of its two cuts, which is the potential's less what the bare slabs gain in DFT. Band edges are those of the unstrained bulk crystals in HSE06, plus any spin–orbit shift from r²SCAN in VASP, lined up by the atoms' potentials in each slab's middle, and followed to the interface along any field there.", "check_against_measurements": {"summary": "The barriers were compared with published measurements on 249 pairs, whatever face was measured and with a pair's two barriers related by its measured gap, and were 0.45 eV off for electrons and 0.53 for holes (root mean square), with the largest misses on wide gaps. Their differences between two substrates under one metal beat predicting none, though for electrons only narrowly without the gaps of over 5 eV, but those between two metals on one substrate didn't: they were 0.44 eV off against 0.38, though 70% of those measured at 0.2 eV or more had the right sign. The works were compared with those of 62 pairs, mostly from liquid drops on ceramics or glass and then raised by 28% (the median by which the solid metals' calculated surface energies exceed their liquids' measured surface tensions), and were 0.76 J/m² too high on average, most of all on nitrides, SiC and diamond, and their differences were worse than predicting none (1.04 against 0.54 J/m²). The dipole is unchecked. Where two metals' barriers were calculated to differ by 0.65 eV or more, the measured difference was typically a third of that, so a ranking of metals is the calculation's, and may not hold in real contacts. The 25 electron barriers that were calculated at 0.6 eV or less, with 1.5 eV or more for holes, were 0.5 eV too low on average. About a fifth of the library was added after this comparison: most of its magnets, ordered alloys and semimetals, every crystal of over 24 atoms, and those with Pr, Nd or a noble gas. Eleven electron barriers with those metals, seven of them Cr's, were then 0.77 eV off, or 0.43 without Cr on BN, which was 2.2 eV too low. Three more were stopped unfinished.", "properties": {"electron barrier": {"bar": "missed, with an error in a change of substrate of 0.63 eV, against a bar of 0.40 and 1.31 for predicting no change", "least_change_taken_as_resolved": "0.65 eV"}, "hole barrier": {"bar": "missed, with an error in a change of substrate of 0.80 eV, against a bar of 0.40 and 1.71 for predicting no change", "least_change_taken_as_resolved": "0.8 eV"}}, "failed": {"a barrier's change between two metals on one substrate": "an error of 0.44 eV, against a bar of 0.40 and 0.38 for predicting no change", "work of separation": "an error in a change of 1.04 J/m², against a bar of 0.45 and 0.54 for predicting no change"}}, "known_limit": "Against measurements of liquid metals on crystals with a gap, this method's works of separation did worse than predicting no change. They are those of ideal, clean faces, and can be many times the measured ones, above all on diamond, SiC and nitrides.", "warnings": ["Nothing tests how far the two crystals would react in time, or whether this interface could be grown. Other faces, endings or oxygen contents can give very different values."], "caution": "Some of these results are doubtful; see the notes after them.", "substrate": {"formula": "SnWO4", "space_group": "Pnna", "lattice_lengths_A": [5.564, 11.667, 4.98], "face": "(010)", "cells_in_the_ending": 1, "outer_planes_before_relaxing": "Sn, O₂ at 1.2 Å, O₂ at 2.4 Å, W₂ at 2.9 Å (the cut goes through a plane of Sn₂, and leaves it partly filled, with Sn)", "on_the_relaxed_bare_face": "each element's outermost atom lies at a depth of 0.0 Å for Sn, 0.8 Å for O and 2.5 Å for W", "hse06_gap_eV": 1.78, "r2scan_rvv10_gap_without_spin_orbit_coupling_eV": 1.25, "spin_orbit_coupling_included": true, "bare_ionisation_energy_eV": 5.54, "bare_electron_affinity_eV": 3.76}, "film": {"formula": "PdCoO2", "space_group": "R-3m", "lattice_lengths_A": [2.817, 2.817, 17.74], "face": "(0001)", "cells_in_the_ending": 1, "outer_planes_before_relaxing": "O, Co at 1.0 Å, O at 1.9 Å", "on_the_relaxed_bare_face": "each element's outermost atom lies at a depth of 0.0 Å for O, 0.9 Å for Co and 3.8 Å for Pd", "note": "The lattice lengths are the unstrained crystal's, and the bare levels the strained film's.", "bare_work_function_eV": 7.88}, "fit": "4 cells of PdCoO₂(0001) on 1 of SnWO₄(010), with [10-10] along [001], in 27.7 Å² and 80 atoms; the film is strained by +2.1% and −1.2% in the plane and +0.1% along its normal", "values": {"electron_barrier_eV": 0.32, "hole_barrier_eV": 1.46, "work_of_separation_J_per_m2": 1.74, "shortest_distance_across_A": 2.1, "interface_dipole_eV": 3.8}, "standard_errors": {}, "definitions": {"electron_barrier_eV": "The substrate's conduction edge less the Fermi level.", "hole_barrier_eV": "The Fermi level less the substrate's valence edge.", "work_of_separation_J_per_m2": "The energy to part the interface into two relaxed slabs, with the film still strained.", "shortest_distance_across_A": "The shortest distance between an atom of the substrate and one of the film.", "interface_dipole_eV": "How far joining raises the film's levels against the substrate's, from where a common vacuum level puts them."}, "search": ["the learned potential PET-MAD, with D3's dispersion, relaxed 32 placings of 2 pairs of endings, and has a work of separation of 1.39 J/m² for this one", "SnWO₄ ends, before relaxing and in one cell of its face, in Sn, O₂ at 1.2 Å, O₂ at 2.4 Å, W₂ at 2.9 Å (the cut goes through a plane of Sn₂, and leaves it partly filled, with Sn)", "PdCoO₂ ends, before relaxing and in one cell of its face, in O, Co at 1.0 Å, O at 1.9 Å"], "other_endings": ["in the same DFT with PdCoO₂ ending in Pd, O at 2.0 Å, Co at 3.0 Å, which ranks 0.17 J/m² behind: electron barrier 0.61 eV, hole barrier 1.17 eV, dipole +0.11 eV and work of separation 1.54 J/m², with a bare work function of 4.48 eV for PdCoO₂ and Pd–Sn nearest across (its joined cell's furthest atom, of Sn, moved 0.55 Å)"], "bonding": "shortest distance across 2.10 Å (O–Sn, the film's atom first); contacts within 1.17 times their covalent radii and 0.7 Å of both atoms' shortest: O–Sn 10.8 per nm² at 2.10–2.14 Å", "structure": {"cell_A": [[4.98, 0.0, 0.0], [0.0, 5.564, 0.0], [0.0, 0.0, 48.0]], "symbols": "Sn O O O O W W O O O O Sn Sn O O O O W W O O O O Sn Sn O O O O W W O O O O Sn Sn O O O O W W O O O O Sn Pd O Co O Pd O Co O Pd O Co O Pd O Co O Pd O Co O Pd O Co O Pd O Co O Pd O Co O", "substrate_atoms": 48, "positions_from_the_learned_potential_A": [[3.76, 3.9, 7.07], [0.46, 4.72, 7.97], [4.38, 2.09, 7.92], [2.32, 0.75, 9.05], [2.75, 3.66, 9.01], [3.7, 1.72, 9.59], [1.23, 4.56, 9.63], [4.81, 0.43, 10.16], [0.26, 3.18, 10.19], [1.99, 5.02, 11.32], [2.98, 2.25, 11.26], [3.59, 4.17, 12.49], [1.39, 1.39, 12.49], [2.98, 0.55, 13.7], [2.0, 3.33, 13.7], [4.98, 4.86, 14.85], [0.0, 2.08, 14.85], [1.24, 3.68, 15.4], [3.73, 0.89, 15.4], [2.49, 4.86, 15.96], [2.49, 2.08, 15.96], [4.49, 0.55, 17.1], [0.49, 3.33, 17.1], [3.88, 4.17, 18.32], [1.1, 1.39, 18.32], [0.49, 5.01, 19.54], [4.49, 2.23, 19.54], [2.49, 0.7, 20.68], [2.49, 3.48, 20.68], [3.73, 1.89, 21.24], [1.24, 4.67, 21.24], [0.0, 0.7, 21.79], [4.98, 3.48, 21.79], [2.0, 5.01, 22.94], [2.98, 2.23, 22.94], [3.59, 4.17, 24.15], [1.39, 1.39, 24.15], [2.96, 0.57, 25.39], [2.05, 3.28, 25.43], [0.16, 5.13, 26.38], [4.74, 2.36, 26.43], [1.27, 3.88, 27.03], [3.75, 1.01, 27.05], [2.63, 4.86, 27.63], [2.34, 1.96, 27.85], [4.72, 0.74, 28.58], [0.49, 3.5, 28.63], [1.09, 1.84, 29.59], [0.39, 0.48, 40.93], [0.41, 0.46, 38.87], [2.05, 3.25, 37.93], [1.21, 1.85, 36.98], [1.23, 1.85, 35.0], [1.24, 1.85, 33.02], [2.86, 1.86, 32.06], [1.97, 3.16, 31.03], [0.39, 3.26, 40.93], [0.41, 3.25, 38.87], [2.05, 0.46, 37.93], [1.21, 4.64, 36.98], [1.21, 4.64, 34.98], [1.23, 4.64, 33.0], [2.88, 4.63, 32.0], [1.96, 0.55, 30.99], [2.88, 1.87, 40.93], [2.9, 1.85, 38.87], [4.54, 4.64, 37.93], [3.7, 3.25, 36.98], [3.69, 3.25, 34.99], [3.68, 3.26, 32.99], [0.36, 3.27, 32.09], [4.53, 4.64, 31.14], [2.88, 4.65, 40.93], [2.9, 4.64, 38.87], [4.54, 1.85, 37.93], [3.7, 0.46, 36.98], [3.7, 0.45, 34.98], [3.69, 0.45, 32.99], [0.36, 0.45, 32.08], [4.58, 1.87, 31.08]], "relaxed_positions_A": [[3.76, 3.9, 7.07], [0.46, 4.72, 7.97], [4.38, 2.09, 7.92], [2.32, 0.75, 9.05], [2.75, 3.66, 9.01], [3.7, 1.72, 9.59], [1.23, 4.56, 9.63], [4.81, 0.43, 10.16], [0.26, 3.18, 10.19], [1.99, 5.02, 11.32], [2.98, 2.25, 11.26], [3.59, 4.17, 12.49], [1.39, 1.39, 12.49], [2.98, 0.55, 13.7], [2.0, 3.33, 13.7], [4.98, 4.86, 14.85], [0.0, 2.08, 14.85], [1.24, 3.68, 15.4], [3.73, 0.89, 15.4], [2.49, 4.86, 15.96], [2.49, 2.08, 15.96], [4.49, 0.55, 17.1], [0.49, 3.33, 17.1], [3.88, 4.17, 18.32], [1.1, 1.39, 18.32], [0.49, 5.01, 19.54], [4.49, 2.23, 19.54], [2.49, 0.7, 20.68], [2.49, 3.48, 20.68], [3.73, 1.89, 21.24], [1.24, 4.67, 21.24], [0.0, 0.7, 21.79], [4.98, 3.48, 21.79], [2.0, 5.01, 22.94], [2.98, 2.23, 22.94], [3.59, 4.17, 24.15], [1.39, 1.39, 24.15], [2.96, 0.55, 25.38], [2.05, 3.27, 25.44], [0.16, 5.13, 26.36], [4.73, 2.36, 26.42], [1.27, 3.89, 27.03], [3.75, 1.01, 27.04], [2.62, 4.87, 27.63], [2.34, 1.97, 27.83], [4.73, 0.73, 28.57], [0.48, 3.5, 28.62], [1.09, 1.84, 29.58], [0.38, 0.47, 40.93], [0.4, 0.46, 38.86], [2.05, 3.24, 37.93], [1.2, 1.85, 36.98], [1.23, 1.85, 34.99], [1.24, 1.85, 33.01], [2.85, 1.85, 32.05], [1.98, 3.15, 31.02], [0.38, 3.25, 40.93], [0.4, 3.24, 38.86], [2.05, 0.46, 37.93], [1.2, 4.63, 36.98], [1.21, 4.64, 34.99], [1.23, 4.64, 32.99], [2.89, 4.63, 31.99], [1.96, 0.55, 30.98], [2.87, 1.86, 40.93], [2.89, 1.85, 38.86], [4.54, 4.63, 37.93], [3.69, 3.24, 36.98], [3.69, 3.25, 34.99], [3.68, 3.26, 32.99], [0.36, 3.27, 32.08], [4.53, 4.63, 31.11], [2.87, 4.65, 40.93], [2.89, 4.63, 38.86], [4.54, 1.85, 37.93], [3.69, 0.46, 36.98], [3.69, 0.45, 34.99], [3.69, 0.44, 32.99], [0.36, 0.44, 32.07], [4.58, 1.87, 31.07]], "largest_force_eV_per_A": 0.054}, "notes_on_the_results": {"warnings": ["SnWO₄'s bare levels, and so the dipole, are those of its partly filled plane, and may be far from a real surface's. So may the line-up, where the crystals hardly bond."]}, "run_times": ["structure search with the learned potential PET-MAD and D3 (80 atoms): 131 s on 16 vCPUs (Intel Xeon).", "r²SCAN+rVV10 potentials and edges of a bulk crystal in our DFT code (24 atoms): 9 s on 16 vCPUs (AMD EPYC).", "HSE06 band edges of a bulk crystal in our DFT code (24 atoms): 11 s on 60 vCPUs (AMD EPYC).", "r²SCAN+rVV10 relaxation of a slab in our DFT code, 5 runs (32 to 80 atoms): 83 to 766 s each on 16 vCPUs (Intel Xeon).", "r²SCAN+rVV10 single point of a slab in our DFT code, 5 runs (32 to 80 atoms): 54 to 464 s each on 16 vCPUs (Intel Xeon)."]}